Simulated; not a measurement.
{"reaction": "MoO2Br2 + HCl → MoO2BrCl + HBr", "what": "Protolysis in the gas: the Cl of HCl takes the place of Br on Mo, and that leaves with its H.", "about": "One reaction of two uncharged molecules in the gas. The first is a precursor for atomic layer or chemical vapour deposition, a fragment of one or the product of its earlier exchanges, and the other a co-reactant, etchant, by-product or radical that it may meet. Such reactions run where doses overlap, and are only analogues of those on a surface. The reaction was listed by rule, so the same pair may react faster in another way, and its molecules may never have been made. Each is taken as a monomer, though some, such as BH3 and many of Al's, dimerise. Formulas show which atoms are joined, and no multiple bonds.", "method": {"program": "PySCF 2.15.1, in Gaussian basis sets with density fitting. Elements beyond Kr have scalar-relativistic core potentials, and lighter ones no relativity.", "search": "The learned potential OrbMol-v2 searched each molecule's shapes, conformers and spins. It sought the path from random guesses with the bonds half made, and by drawing the free molecules together, and followed each saddle down on both sides. Isomers of one complex are taken to interconvert freely.", "structures": "The lowest few forms of each molecule and the lowest path's saddles were relaxed in ωB97X-D3(BJ), in def2-TZVP with def2-SVP on C and H. So were that path's intermediates, and the reactants' complex and the deepest one where the potential binds them by over 34 kJ/mol, in one whole spin. That functional also gave the harmonic vibrations (by finite differences), the dipoles, the Mayer bond orders and the Hirshfeld charges, whose free atoms are spherical, spin-restricted Hartree–Fock ones.", "energies": "Single points on those structures in def2-TZVPD, with no counterpoise correction. ωB97M-V is the main method, and each molecule has the spin that is lowest in it. Open shells are unrestricted, and so is a singlet saddle, pair's complex or molecule with a partly filled d shell, where ωB97X-D3(BJ) finds that lower. Those states were tested for stability only in that functional, from which the others start. The d⁰ molecules of Cr, Ru and Os were tested too, unless a doubt says otherwise, but are taken as open shells only where all four functionals prefer that by 8 kJ/mol or more, since exact exchange favours it. Other singlet molecules are restricted and untested. r²SCAN has no exact exchange, and usually puts barriers too low. Spin–orbit coupling is left out, but for the levels of free O, OH and halogen atoms, which are from separate first-order PBE0 runs in our DFT code.", "CCSD(T)": "On restricted Hartree–Fock orbitals with a frozen core, in def2-TZVPP, plus MP2's change on going to def2-QZVPP. It isn't extrapolated to a complete basis. Transition metals' outer s and p shells, and the d shells of Ga to Br and In to I, are correlated in these valence bases with no counterpoise correction, which overbinds their saddles and complexes (by up to 26 kJ/mol, or 39%, in a few tests in MP2).", "thermal_terms": "Ideal gases at 1 bar, of rigid rotors with unscaled harmonic vibrations, each in one conformer. The entropy of modes under about 100 cm⁻¹ is damped by Grimme's formula. All the methods share these terms.", "rates": "Transition-state theory from the free reactants over each saddle, with Eckart's tunnelling. That is in series with their meeting, as hard spheres 5 Å across, and with the products' parting, by detailed balance with such a meeting (or for a single product, with its falling apart at kT/h). They're forward rates, in the limit of high pressure, with any complex in a steady state. An error of 10 kJ/mol changes one eightfold at 300 °C. The shared entropies' error can be tenfold too, and isn't in the spread."}, "known_errors": ["Against measurements on small molecules, ωB97M-V missed three of our five marks. Its reaction enthalpies are off by 7 kJ/mol on average (8%) in 27 cases with no transition metal, which passed, and by 20 (24%) in 14 with one, which missed. Its 16 rates of abstraction are off threefold on average, which passed. Its 12 other rates are off twentyfold, and their changes between like cases by 106%, which missed. The worst are its only two of transition metals: Ti(NMe2)4 with NH3 is ten million times too slow, for no known reason, and Fe(CO)4 with H2, which changes spin, 20,000 times too fast. Its 20 activation energies are off by 7 kJ/mol (42%), which missed. In that order CCSD(T), which lacks that Ti case, is off by 6%, 16%, elevenfold, eightfold and 21%. Four more cases have no calculated rate. Nearly all the rates are of silanes and germanes, and none is of Mo, W, Ru, Rh or Ir, nor of an exchange between centres, a silylation, an addition to an oxo or a transfer of O.", "In 47 random cases with a rate, most of them small, a separate search from other random starts gave one over ten times higher in 1 (2%), by 300,000 times, and over ten times lower in 2.", "DFT refines only the potential's lowest saddle for a stage, unless that fails. "], "molecules": {"MoO2Br2": {"spin": "singlet", "reacting_bonds": ["Mo–Br 2.38 Å, order 1.03"], "charges_e": ["Mo +0.83"], "dipole_D": 1.25, "symmetry_number": 2}, "HCl": {"spin": "singlet", "reacting_bonds": ["H–Cl 1.28 Å, order 0.99"], "dipole_D": 1.26, "symmetry_number": 1}, "MoO2BrCl": {"spin": "singlet", "reacting_bonds": ["Mo–Cl 2.24 Å, order 1.00"], "charges_e": ["Mo +0.86"], "dipole_D": 1.15, "symmetry_number": 1}, "HBr": {"spin": "singlet", "reacting_bonds": ["H–Br 1.42 Å, order 0.99"], "dipole_D": 0.95, "symmetry_number": 1}}, "reaction_enthalpy_at_298_K_kJ_mol": {"ωB97M-V": 3.7, "PW6B95-D3(BJ)": 5.8, "PBE0-D3(BJ)": 5.7, "r²SCAN-D4": 3.6, "CCSD(T)": 7.7, "range": "4.1 kJ/mol, of values near zero", "signs": "agree"}, "of_which_zero_point_kJ_mol": -0.7, "reaction_entropy_at_298_K_J_mol_K": 7.5, "ωB97M-V_reaction_free_energy_at_1_bar_kJ_mol": {"100 °C": 0.9, "200 °C": 0.0, "300 °C": -0.9, "400 °C": -1.8}, "paths": [{"whole_spin": "singlet", "tries": 192, "path": "The lowest found. A lower one may exist.", "stages": [{"saddle_between": "the reactants' complex and the products' complex, by descents in DFT", "imaginary_mode_cm-1": "492i", "enthalpy_over_the_free_reactants_at_298_K_kJ_mol": {"ωB97M-V": 57.3, "PW6B95-D3(BJ)": 54.7, "PBE0-D3(BJ)": 45.0, "r²SCAN-D4": 41.5, "CCSD(T)": 53.3, "range": "15.8 kJ/mol, 31% of their mean size", "signs": "agree"}, "of_which_zero_point_kJ_mol": -3.4, "entropy_at_298_K_J_mol_K": -145.5, "parting": ["Mo–Br 2.68 Å, order 0.59", "H–Cl 1.63 Å, order 0.37"], "forming": ["Mo–Cl 2.49 Å, order 0.64", "H–Br 1.62 Å, order 0.55"], "charge_on_the_first_reactants_atoms_e": 0.04, "structure_Å": "Mo 0.00 0.00 0.00; Br -1.73 1.48 0.80; Br 1.15 -1.82 -1.60; O 1.29 1.02 -0.20; O 0.31 -0.94 1.33; Cl -1.65 -0.58 -1.78; H -0.34 -1.48 -2.11"}]}], "rates": {"°C": [100, 200, 300, 400], "log10_rate_constant_cm3_per_molecule_and_s": {"ωB97M-V": [-22.0, -20.1, -18.9, -18.0], "PW6B95-D3(BJ)": [-21.6, -19.8, -18.7, -17.8], "PBE0-D3(BJ)": [-20.3, -18.8, -17.8, -17.0], "r²SCAN-D4": [-19.8, -18.4, -17.4, -16.8], "CCSD(T)": [-21.4, -19.7, -18.5, -17.7], "range": [2.2, 1.7, 1.5, 1.2]}, "ωB97M-V_log10_chance_per_collision": [-12.6, -10.8, -9.6, -8.7], "ωB97M-V_limited_at_300_°C_by": "a saddle", "ωB97M-V_tunnelling_factor_at_the_highest_saddle": [1.2, 1.1, 1.1, 1.1]}, "run_times": ["search over shapes, conformers and spins, with the learned potential OrbMol-v2, 4 runs (2 to 5 atoms): 10 to 17 s each on 4 vCPUs (AMD EPYC).", "ωB97X-D3(BJ) relaxations and vibrations, and single points in four functionals, in PySCF, 2 runs (5 atoms): 234 to 280 s each on 8 vCPUs (AMD EPYC).", "ωB97X-D3(BJ) relaxations and vibrations, and single points in four functionals, in PySCF, 2 runs (2 atoms): 8 to 10 s each on 4 vCPUs (AMD EPYC).", "search for a reaction's path, with the learned potential OrbMol-v2, 2 runs (7 atoms): 189 to 191 s each on 16 vCPUs (AMD EPYC, Intel Xeon).", "ωB97X-D3(BJ) saddle search and vibrations, and single points in four functionals, in PySCF (7 atoms): 1,469 s on 8 vCPUs (Intel Xeon).", "CCSD(T) in a triple-zeta basis, and MP2 in that and a quadruple-zeta one, in PySCF (7 atoms): 990 s on 16 vCPUs (Intel Xeon).", "CCSD(T) in a triple-zeta basis, and MP2 in that and a quadruple-zeta one, in PySCF, 2 runs (5 atoms): 351 to 796 s each on 8 vCPUs (AMD EPYC).", "CCSD(T) in a triple-zeta basis, and MP2 in that and a quadruple-zeta one, in PySCF, 2 runs (2 atoms): 4 to 6 s each on 4 vCPUs (AMD EPYC)."]}